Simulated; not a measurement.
{"series": "Wet etching by HO₂⁻, keeping its O–O bond, with 3 further water molecules: M(OH)₂ with two M′H₃ groups, one of which leaves", "what_changes": "the elements M and M′", "about": "These values are gathered from the members' own records, and the series may have further members that aren't given here. A pair of members is compared in the methods that have both. The methods disagree on it if two put it in opposite orders, each by more than any stated margin, and it's otherwise too close to tell if one is within that margin. Signs are counted likewise. A percentage is null where the mean size is within the margin. Agreement between methods doesn't show that they're right.", "quantities": [{"quantity": "the free-energy barrier at 25 °C, in kJ/mol, as the largest rise from the separate reactants, their complex or an intermediate", "methods_and_checks": ["Each cluster is a free molecule, whose name gives the bond that breaks after a dash, or as atoms 1 and 2 of its SMILES, and one step's rate isn't a film's etch rate. The functionals' values are def2-TZVPD single points by PySCF 2.15.1, in SMD water unless another continuum is named, on B3LYP-D4's structures, which a learned potential proposed, and with B3LYP-D4's vibrations. Any CCSD(T) is Psi4 1.11's DLPNO, with MP2's correction to the basis limit and ωB97M-V's solvation. The separate reactants are the cluster alone, and the etchant with its waters, each at 1 mol/L but for water, which is pure. Every method's barrier is along the path whose top is the lowest found by ωB97M-V, though it may start from a minimum beside that path, and every method's highest free energy is on that same path, which needn't be the lowest by the other methods. These calculations missed their check against measurements. ωB97M-V's barriers are 13 kJ/mol (17%) off on average for molecules in water, and order 49 of 53 clearly different pairs rightly, but its differences are about as far off as the measured ones are large. Against films' etch rates it's 27 kJ/mol (30%) off for Si, Ge and their compounds, and 44 (54%) too low for metals' oxides. It orders only 24 of 35 clear pairs of films rightly, and wrongly makes nitride faster than silica in dilute HF, and Ge slower than Si in H₂O₂."], "members": [{"member": "Si(SiH₃)(OH)₂–SiH₃", "note": "Associative.", "ωB97M-V": 25.9, "PBE0-D3(BJ)": 39.6, "r²SCAN-D4": 37.5, "LC-ωPBE-D3(BJ)": 49.8, "CCSD(T)": 32.9, "ωB97M-V in C-PCM": 28.4}, {"member": "Si(GeH₃)(OH)₂–GeH₃", "note": "Associative.", "ωB97M-V": 35.7, "PBE0-D3(BJ)": 45.7, "r²SCAN-D4": 39.2, "ωB97M-V in C-PCM": 32.0}, {"member": "Ge(SiH₃)(OH)₂–SiH₃", "note": "Associative.", "ωB97M-V": 101.9, "PBE0-D3(BJ)": 103.7, "r²SCAN-D4": 87.8, "LC-ωPBE-D3(BJ)": 116.8, "ωB97M-V in C-PCM": 96.9}]}, {"quantity": "the path's highest free energy above the separate reactants at 25 °C, in kJ/mol", "methods_and_checks": ["Each cluster is a free molecule, whose name gives the bond that breaks after a dash, or as atoms 1 and 2 of its SMILES, and one step's rate isn't a film's etch rate. The functionals' values are def2-TZVPD single points by PySCF 2.15.1, in SMD water unless another continuum is named, on B3LYP-D4's structures, which a learned potential proposed, and with B3LYP-D4's vibrations. Any CCSD(T) is Psi4 1.11's DLPNO, with MP2's correction to the basis limit and ωB97M-V's solvation. The separate reactants are the cluster alone, and the etchant with its waters, each at 1 mol/L but for water, which is pure. Every method's barrier is along the path whose top is the lowest found by ωB97M-V, though it may start from a minimum beside that path, and every method's highest free energy is on that same path, which needn't be the lowest by the other methods. These calculations missed their check against measurements. ωB97M-V's barriers are 13 kJ/mol (17%) off on average for molecules in water, and order 49 of 53 clearly different pairs rightly, but its differences are about as far off as the measured ones are large. Against films' etch rates it's 27 kJ/mol (30%) off for Si, Ge and their compounds, and 44 (54%) too low for metals' oxides. It orders only 24 of 35 clear pairs of films rightly, and wrongly makes nitride faster than silica in dilute HF, and Ge slower than Si in H₂O₂."], "members": [{"member": "Si(SiH₃)(OH)₂–SiH₃", "ωB97M-V": 25.5, "PBE0-D3(BJ)": 33.6, "r²SCAN-D4": 27.6, "LC-ωPBE-D3(BJ)": 49.8, "CCSD(T)": 32.9, "ωB97M-V in C-PCM": 21.1}, {"member": "Si(GeH₃)(OH)₂–GeH₃", "ωB97M-V": 32.6, "PBE0-D3(BJ)": 36.8, "r²SCAN-D4": 26.6, "ωB97M-V in C-PCM": 22.1}, {"member": "Ge(SiH₃)(OH)₂–SiH₃", "ωB97M-V": 101.9, "PBE0-D3(BJ)": 103.7, "r²SCAN-D4": 87.8, "LC-ωPBE-D3(BJ)": 116.8, "ωB97M-V in C-PCM": 96.9}]}]}